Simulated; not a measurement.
{"property": "local vibrational modes of a defect", "host": "zinc-blende GaAs", "formula": "GaAs", "defect": "Cu on a site of Ga paired with an interstitial H", "symbol": "Cu_Ga–H_i", "charge": "-1", "space_group_of_the_host": "F-43m", "series": ["Local modes of an interstitial H paired with another defect, in zinc-blende GaAs", "Local modes of Cu_Ga–H_i in zinc-blende GaAs, by charge", "Local modes of Cu_Ga–H_i(-1) across hosts"], "method": "Every value is calculated by DFT, and not measured, in the plane-wave PAW program VASP 6.6.1, and is in the meta-GGA r²SCAN unless it's under another method's name. The cell has 64 sites, on the lattice of r²SCAN in our DFT code, with a shifted 2×2×2 k-mesh, a cutoff of 500 eV and the PAW files As_GW, Cu_GW, Ga_d_GW and H_GW. Its charge has a uniform background, and its forces no correction for that. Each run began with a rough one in PBEsol, from neutral atoms, whose mismatch in charge can set off a BRMIX warning there. The form and spin that it starts from were the lowest at this charge in HSE06, in a search of many sites, shapes and spins in our DFT code, on an earlier build, in which this charge is stable for some Fermi levels. That leaves out states whose carrier spreads into the host's bands. Such a search misses a lower form in about 4% of cases. r²SCAN relaxed that start, and moved the light atom (H#1) by ±0.02 Å along three axes. The other force constants began as the perfect supercell's in r²SCAN, with guessed springs for new bonds. Those that a local mode needs were then calculated, by further moves along it, until at least 95% of it lay along calculated moves. That analysis is by our own code. To compare methods, r²SCAN, the screened hybrid HSE06 and the GGAs PBEsol and RPBE were each set to relax the defect in a cell of 64 sites with one k-point, and to move it there along the highest of those modes, up to three (only the highest of a degenerate set), allowing for a small change in their shape. All keep that one lattice. Each method's own would change its values. A stretch's anharmonic levels solve Schrödinger's equation on r²SCAN's curve along that mode alone. That leaves out its coupling to bends, rotation and the neighbours' own motion, which matters most for H between two atoms or in a strong hydrogen bond. There is no dispersion term, spin–orbit coupling, temperature or zero-point expansion of the lattice.", "lab_check": "For modes of H, r²SCAN passed a check against 43 measured lines, mostly stretches, in Si, Ge, III–V and II–VI compounds and oxides. Taking the anharmonic fundamental where one is given, it was 3.3% off on average and 12% at worst, and its changes between defects in one host were 15% off, with the right sign in all 61 that were over 3%. Ten of those stretches have only a harmonic value, which was 5% too high on average. With the same anharmonic shifts, HSE06 was about 4% off (mostly too high), PBEsol 6% (mostly too low) and RPBE 3%. Over both H and heavier atoms, 45 isotope shifts were 4.6% off. Most of the measured lines were read in abstracts, reviews and tables, and no mode in a gap of the host's bands was among them.", "known_error": "No larger cell was tried in this host. In silicon, a cell of this size with this k-mesh mostly gave wavenumbers up to 3% lower than one of 216 sites, and another structure for H beside Pt or Ag. Harder PAW files at 950 eV changed 115 defects' modes by 0.5% on average and 7% at most. Moving every atom changed three defects' by at most 0.2%. A mode near a band's edge can count as local in one cell and not in another, and one can be missed if it's weakly localised, above all in a gap, or if it lies mostly on a displaced neighbour. Under 1,000 cm⁻¹ HSE06's values, which come from its forces, are now and then rough. ", "definitions": "A local mode here lies outside the perfect crystal's phonon bands (over 1% above their top, or in a gap and 2.5% clear of them), and has at least 30% of its kinetic energy on the light atoms and their neighbours. The defect's other atoms may have modes of their own, which are given apart, and only where they were calculated and lie over 2% above the bands. The point group is that of the atoms within about 3 Å of the defect, to 0.05 Å. Modes that it makes degenerate are given as one, at their mean, since the cell's shape and its k-points can split them, and can lower the point group too. Wavenumbers are harmonic unless they're called anharmonic, and are for each element's commonest isotope. Whether a mode shows in infrared absorption or Raman scattering isn't calculated. A light atom's force constants and own wavenumbers are with every other atom held, along its three principal axes, and aren't lines of a spectrum. Its quartiles are those of the wavenumbers among which its kinetic energy along that axis is shared once all atoms move. Inside the host's bands these are rough, since they rest mostly on the perfect crystal's force constants, and are no sharp lines. A small v is a vacancy.", "structure_in_r²SCAN": {"shape": "One H lies between the sites, with 1 As at 1.54 Å and 1 Cu at 1.71 Å. One Cu lies 0.51 Å from a 4-fold site of Ga, with 1 H at 1.71 Å and 3 As at 2.31 Å. Those two atoms are 1.71 Å apart.", "point_group": "C3v", "atoms_Å": {"H#1": "0.000 0.000 0.000", "As#2": "0.895 0.883 0.893", "Cu#3": "-0.982 -1.001 -0.986"}, "largest_force_left_eV/Å": 0.008}, "electrons_in_r²SCAN": {"net_spin_μB": 0, "least_gap_within_one_spin_at_the_k_point_eV": 1.38, "energies_of_other_net_spins_above_it_unrelaxed_with_64_sites_and_one_k_point_eV": {"2 μB": 1.47}}, "top_of_the_host's_phonon_bands_in_r²SCAN": "285 cm⁻¹, from the force constants of a perfect cell of 216 sites. Those lack the long-range field of the longest longitudinal optical waves, which may lie higher, or in a gap. Without that field a gap among the optical bands can also close, and a mode in it then isn't listed.", "local_modes": [{"r²SCAN_wavenumber_cm⁻¹": 2010, "degeneracy": 1, "lies": "605% above the host's phonon bands", "motion": "It mainly stretches As#2–H#1.", "shares_of_its_kinetic_energy": {"H#1": 0.99}, "moves_for_a_longest_of_1": {"H#1": "-0.58 -0.57 -0.58"}, "changes_of_bonds_with_those_moves": {"H#1–As#2": 1.01, "H#1–Cu#3": -1.0}, "direction_of_H#1's_move": "0° from a ⟨111⟩ direction", "isotopes_in_r²SCAN": [{"change": "D in place of H at H#1", "wavenumber_cm⁻¹": 1429, "shift_cm⁻¹": -581.1, "ratio_of_H's_to_D's": 1.407}], "anharmonic_in_r²SCAN": {"fundamental_cm⁻¹": "not given, as the stretch pulls on the neighbours too hard for one coordinate to describe it, which makes its harmonic value rough too", "change_in_As#2–H#1_in_Å_and_energy_in_eV": ["-0.331 1.449", "-0.165 0.267", "0.000 0.000", "0.165 0.166", "0.331 0.630", "0.496 1.575"]}, "by_method_with_64_sites_and_one_k_point_cm⁻¹": {"r²SCAN": 2017, "HSE06": 2123, "PBEsol": 1939, "RPBE": 1988}, "methods'_range_as_%_of_their_mean": 9.1}, {"r²SCAN_wavenumber_cm⁻¹": 400, "degeneracy": 2, "split_in_this_cell_into_cm⁻¹": [401, 400], "lies": "40% above the host's phonon bands", "motion": "H#1 moves across its bonds to As#2 and Cu#3: a bend, or wag.", "shares_of_its_kinetic_energy": {"H#1": 0.9, "As#2": 0.04}, "isotopes_in_r²SCAN": [{"change": "D in place of H at H#1", "no_value": "It then mixes with other modes, or no longer counts as local."}], "note": "In a cell of 64 sites with one k-point it changed its shape, or by over 6%, so its value is less sure, and the methods aren't compared on it."}], "light_atoms_in_r²SCAN": [{"atom": "H#1", "neighbours_Å": {"As#2": 1.542, "Cu#3": 1.714}, "angle_between_them_°": 179, "principal_axes": [{"axis": "-0.58 -0.57 -0.58", "force_constant_eV/Å²": 14.8, "own_wavenumber_cm⁻¹": 2000, "quartiles_cm⁻¹": [2010, 2010, 2010]}, {"axis": "-0.53 -0.27 0.80", "force_constant_eV/Å²": 0.55, "own_wavenumber_cm⁻¹": 387, "quartiles_cm⁻¹": [400, 400, 400]}, {"axis": "-0.62 0.77 -0.15", "force_constant_eV/Å²": 0.55, "own_wavenumber_cm⁻¹": 386, "quartiles_cm⁻¹": [400, 400, 400]}], "harmonic_zero_point_energy_saved_by_D_meV": 50}], "bonds_by_method_with_64_sites_and_one_k_point_Å": {"H#1–As#2": {"r²SCAN": 1.539, "HSE06": 1.524, "PBEsol": 1.565, "RPBE": 1.552}}, "host_crystal": {"primitive_cell_Å": ["2.8340 -2.8341 0.0000", "-2.8340 0.0000 -2.8340", "2.8340 2.8341 0.0000"], "supercell_matrices": {"64 sites": [[2, 4, 2], [2, 0, 2], [2, 0, -2]]}}, "run_times": ["r²SCAN relaxation, force constants and local modes, in VASP, in the small cell, on a 2×2×2 k-mesh (65 atoms): 2,841 s on 32 vCPUs (AMD EPYC).", "r²SCAN relaxation and displacements, in VASP, in the small cell (65 atoms): 1,659 s on 16 vCPUs (AMD EPYC).", "HSE06 relaxation and displacements, in VASP, in the small cell (65 atoms): 2,033 s on 32 vCPUs (AMD EPYC).", "PBEsol relaxation and displacements, in VASP, in the small cell (65 atoms): 522 s on 16 vCPUs (Intel Xeon).", "RPBE relaxation and displacements, in VASP, in the small cell (65 atoms): 579 s on 16 vCPUs (AMD EPYC).", "r²SCAN single point at another spin, in VASP, in the small cell (65 atoms): 182 s on 32 vCPUs (Intel Xeon)."]}